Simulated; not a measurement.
{"material": "Fm-3m CoSi₂(110) on R-3c LaAlO₃(11-20)", "family": "metals on semiconductors and insulators", "design": {"substrate": "LaAlO3", "film": "CoSi2", "fit": 1}, "method": "One abrupt interface between two stoichiometric slabs in vacuum, at 0 K, with the film strained to the substrate. Indices are on the axes of each space group's standard setting. Each crystal was relaxed beforehand in r²SCAN+rVV10 in VASP. The learned potential PET-MAD ranked its faces and endings, and with D3 chose the arrangement, and but for magnetic metals and some other magnets set the film's thinning and inner displacements and each slab's far face, which DFT holds as they are. r²SCAN+rVV10 in our DFT code (PAW, 480 eV, dipole correction) relaxed up to 6 Å on each side of the interface, and the same atoms of each slab alone, for up to three pairs of endings. The values are those of the pair with the highest work of separation less the cost of its two cuts, which is the potential's less what the bare slabs gain in DFT. Band edges are those of the unstrained bulk crystals in HSE06, plus any spin–orbit shift from r²SCAN in VASP, lined up by the atoms' potentials in each slab's middle, and followed to the interface along any field there.", "check_against_measurements": {"summary": "The barriers were compared with published measurements on 249 pairs, whatever face was measured and with a pair's two barriers related by its measured gap, and were 0.45 eV off for electrons and 0.53 for holes (root mean square), with the largest misses on wide gaps. Their differences between two substrates under one metal beat predicting none, though for electrons only narrowly without the gaps of over 5 eV, but those between two metals on one substrate didn't: they were 0.44 eV off against 0.38, though 70% of those measured at 0.2 eV or more had the right sign. The works were compared with those of 62 pairs, mostly from liquid drops on ceramics or glass and then raised by 28% (the median by which the solid metals' calculated surface energies exceed their liquids' measured surface tensions), and were 0.76 J/m² too high on average, most of all on nitrides, SiC and diamond, and their differences were worse than predicting none (1.04 against 0.54 J/m²). The dipole is unchecked. Where two metals' barriers were calculated to differ by 0.65 eV or more, the measured difference was typically a third of that, so a ranking of metals is the calculation's, and may not hold in real contacts. The 25 electron barriers that were calculated at 0.6 eV or less, with 1.5 eV or more for holes, were 0.5 eV too low on average. About a fifth of the library was added after this comparison: most of its magnets, ordered alloys and semimetals, every crystal of over 24 atoms, and those with Pr, Nd or a noble gas. Eleven electron barriers with those metals, seven of them Cr's, were then 0.77 eV off, or 0.43 without Cr on BN, which was 2.2 eV too low. Three more were stopped unfinished.", "properties": {"electron barrier": {"bar": "missed, with an error in a change of substrate of 0.63 eV, against a bar of 0.40 and 1.31 for predicting no change", "least_change_taken_as_resolved": "0.65 eV"}, "hole barrier": {"bar": "missed, with an error in a change of substrate of 0.80 eV, against a bar of 0.40 and 1.71 for predicting no change", "least_change_taken_as_resolved": "0.8 eV"}}, "failed": {"a barrier's change between two metals on one substrate": "an error of 0.44 eV, against a bar of 0.40 and 0.38 for predicting no change", "work of separation": "an error in a change of 1.04 J/m², against a bar of 0.45 and 0.54 for predicting no change"}}, "known_limit": "Against measurements of liquid metals on crystals with a gap, this method's works of separation did worse than predicting no change. They are those of ideal, clean faces, and can be many times the measured ones, above all on diamond, SiC and nitrides.", "warnings": ["Nothing tests how far the two crystals would react in time, or whether this interface could be grown. Other faces, endings or oxygen contents can give very different values."], "caution": "Some of these results are doubtful; see the notes after them.", "substrate": {"formula": "LaAlO3", "space_group": "R-3c", "lattice_lengths_A": [5.35, 5.35, 13.066], "face": "(11-20)", "cells_in_the_ending": 1, "outer_planes_before_relaxing": "O₂, La₂Al₂O at 1.4 Å, O at 1.6 Å, O₄ at 2.8 Å (the cut goes through a plane of O₄, and leaves it partly filled, with O₂)", "on_the_relaxed_bare_face": "each element's outermost atom lies at a depth of 0.0 Å for O, 0.9 Å for La and 1.1 Å for Al", "hse06_gap_eV": 5.24, "r2scan_rvv10_gap_without_spin_orbit_coupling_eV": 4.34, "spin_orbit_coupling_included": true, "bare_ionisation_energy_eV": 7.44, "bare_electron_affinity_eV": 2.2}, "film": {"formula": "CoSi2", "space_group": "Fm-3m", "lattice_lengths_A": [5.308, 5.308, 5.308], "face": "(110)", "cells_in_the_ending": 1, "outer_planes_before_relaxing": "CoSi₂, CoSi₂ at 1.9 Å", "on_the_relaxed_bare_face": "each element's outermost atom lies at a depth of 0.0 Å for Co and 0.1 Å for Si", "note": "The lattice lengths are the unstrained crystal's, and the bare levels the strained film's.", "bare_work_function_eV": 5.02}, "fit": "2 cells of CoSi₂(110) on 1 of LaAlO₃(11-20), with [001] along [1-10-1], in 40.4 Å² and 112 atoms; the film is strained by +0.8% and +0.5% in the plane and −0.5% along its normal", "values": {"electron_barrier_eV": 1.19, "hole_barrier_eV": 4.05, "work_of_separation_J_per_m2": 1.89, "shortest_distance_across_A": 1.71, "interface_dipole_eV": 1.64}, "standard_errors": {"work_of_separation_J_per_m2": 0.08, "electron_barrier_eV": 0.03, "hole_barrier_eV": 0.03, "interface_dipole_eV": 0.08, "shortest_distance_across_A": 0.01}, "definitions": {"electron_barrier_eV": "The substrate's conduction edge less the Fermi level.", "hole_barrier_eV": "The Fermi level less the substrate's valence edge.", "work_of_separation_J_per_m2": "The energy to part the interface into two relaxed slabs, with the film still strained.", "shortest_distance_across_A": "The shortest distance between an atom of the substrate and one of the film.", "interface_dipole_eV": "How far joining raises the film's levels against the substrate's, from where a common vacuum level puts them.", "standard_errors": "Rough allowances for tied endings, a field in a slab, charge in r²SCAN's bands or a semimetal's gap on the k-mesh. They aren't statistical, and leave out the method's own error."}, "search": ["the learned potential PET-MAD, with D3's dispersion, relaxed 30 placings of 3 pairs of endings, and has a work of separation of 2.00 J/m² for this one", "LaAlO₃ ends, before relaxing and in one cell of its face, in O₂, La₂Al₂O at 1.4 Å, O at 1.6 Å, O₄ at 2.8 Å (the cut goes through a plane of O₄, and leaves it partly filled, with O₂)", "CoSi₂ ends, before relaxing and in one cell of its face, in CoSi₂, CoSi₂ at 1.9 Å"], "other_endings": ["in the same DFT with LaAlO₃ ending in O₂, La₂Al₂O at 1.2 Å, O at 1.4 Å, O₄ at 2.6 Å (the cut goes through a plane of O₄, and leaves it partly filled, with O₂), which ranks 0.01 J/m² behind: electron barrier 1.25 eV, hole barrier 3.99 eV, dipole +1.47 eV and work of separation 1.72 J/m², with a bare ionisation energy of 7.54 eV for LaAlO₃ and Si–O nearest across (its joined cell's furthest atom, of O, moved 0.28 Å)", "in the same DFT with LaAlO₃ ending in another arrangement of the same planes, which ranks 0.08 J/m² behind: electron barrier 1.22 eV, hole barrier 4.02 eV, dipole +1.40 eV and work of separation 1.76 J/m², with a bare ionisation energy of 7.64 eV for LaAlO₃ and Si–O nearest across (its joined cell's furthest atom, of O, moved 0.47 Å)", "another pair of endings ties with the first, in this ranking or in the potential's alone, so its values could have come first"], "bonding": "shortest distance across 1.71 Å (Si–O, the film's atom first); contacts within 1.17 times their covalent radii and 0.7 Å of both atoms' shortest: Si–O 5.0 per nm² at 1.71–1.72 Å, Si–La 9.9 per nm² at 3.29–3.42 Å, Co–La 2.5 per nm² at 3.54 Å", "structure": {"cell_A": [[5.339, 0.0, 0.0], [-0.02, 7.558, 0.0], [0.0, 0.0, 44.8]], "symbols": "O O O La La Al Al O O O O O O La La Al Al O O O O O O La La Al Al O O O O O O La La Al Al O O O O O O La La Al Al O O O O O O La La Al Al O O O O O O La La Al Al O O O Co Si Si Co Si Si Co Si Si Co Si Si Co Si Si Co Si Si Co Si Si Co Si Si Co Si Si Co Si Si Co Si Si Co Si Si Co Si Si Co Si Si", "substrate_atoms": 70, "positions_from_the_learned_potential_A": [[1.66, 0.02, 7.02], [1.63, 3.77, 7.06], [5.16, 5.68, 7.86], [2.6, 5.68, 7.99], [2.6, 1.9, 8.0], [0.15, 7.53, 8.11], [0.14, 3.81, 8.13], [5.23, 1.88, 8.03], [3.91, 3.82, 9.21], [1.24, 7.45, 9.53], [3.96, 7.52, 9.29], [1.19, 3.87, 9.6], [2.65, 1.89, 10.6], [5.32, 1.88, 10.73], [5.28, 5.69, 10.76], [2.67, 3.77, 10.73], [2.66, 0.01, 10.73], [2.71, 5.67, 10.85], [1.33, 0.09, 12.08], [4.09, 3.67, 11.97], [1.44, 3.69, 12.19], [4.0, 0.1, 12.08], [5.32, 5.67, 13.26], [2.65, 5.67, 13.41], [2.66, 1.89, 13.41], [5.32, 7.56, 13.41], [5.33, 3.78, 13.41], [5.33, 1.89, 13.56], [3.92, 3.89, 14.67], [1.39, 7.45, 14.67], [4.06, 7.45, 14.82], [1.25, 3.89, 14.82], [2.66, 1.89, 15.93], [5.33, 1.89, 16.08], [5.32, 5.67, 16.08], [2.66, 3.78, 16.08], [2.65, 7.56, 16.08], [2.65, 5.67, 16.23], [1.26, 0.11, 17.34], [4.07, 3.67, 17.34], [1.4, 3.67, 17.49], [3.93, 0.11, 17.49], [5.32, 5.67, 18.61], [2.65, 5.67, 18.76], [2.66, 1.89, 18.76], [5.32, 7.56, 18.76], [5.33, 3.78, 18.76], [5.33, 1.89, 18.91], [3.99, 3.87, 20.12], [1.38, 7.45, 20.03], [4.06, 7.46, 20.21], [1.3, 3.88, 20.12], [2.68, 1.89, 21.3], [5.31, 1.9, 21.38], [0.01, 5.67, 21.38], [2.64, 3.76, 21.45], [2.65, 0.01, 21.45], [2.67, 5.67, 21.61], [1.21, 0.12, 22.65], [3.9, 3.63, 22.91], [1.25, 3.65, 22.71], [3.85, 0.14, 22.97], [5.22, 5.67, 23.89], [2.69, 5.67, 24.13], [2.61, 1.9, 24.23], [0.01, 0.01, 24.03], [0.01, 3.78, 24.04], [5.29, 1.89, 24.38], [1.41, 7.44, 25.2], [1.41, 3.92, 25.22], [5.06, 1.9, 37.78], [0.98, 3.79, 37.72], [3.8, 3.79, 37.72], [2.39, 3.78, 35.95], [3.73, 1.9, 35.96], [1.06, 1.89, 35.96], [5.07, 1.89, 34.1], [1.05, 3.79, 34.07], [3.74, 3.78, 34.07], [2.39, 3.79, 32.23], [3.73, 1.9, 32.23], [1.07, 1.89, 32.23], [5.07, 1.89, 30.34], [1.05, 3.78, 30.39], [3.74, 3.78, 30.39], [2.38, 3.76, 28.49], [3.74, 1.9, 28.5], [1.05, 1.89, 28.49], [4.97, 1.89, 26.55], [0.92, 3.81, 26.85], [3.82, 3.79, 26.75], [5.05, 5.68, 37.78], [0.99, 0.01, 37.72], [3.81, 0.01, 37.72], [2.4, 0.0, 35.95], [3.72, 5.68, 35.96], [1.05, 5.67, 35.96], [5.06, 5.67, 34.1], [1.06, 0.01, 34.07], [3.75, 0.0, 34.07], [2.4, 0.01, 32.23], [3.72, 5.68, 32.23], [1.06, 5.67, 32.23], [5.06, 5.67, 30.37], [1.06, 0.01, 30.39], [3.75, 0.01, 30.38], [2.39, 0.02, 28.49], [3.66, 5.68, 28.6], [1.07, 5.68, 28.54], [4.92, 5.67, 26.83], [0.92, 7.55, 26.83], [3.81, 7.55, 26.75]], "relaxed_positions_A": [[1.66, 0.02, 7.02], [1.63, 3.77, 7.06], [5.16, 5.68, 7.86], [2.6, 5.68, 7.99], [2.6, 1.9, 8.0], [0.15, 7.53, 8.11], [0.14, 3.81, 8.13], [5.23, 1.88, 8.03], [3.91, 3.82, 9.21], [1.24, 7.45, 9.53], [3.96, 7.52, 9.29], [1.19, 3.87, 9.6], [2.65, 1.89, 10.6], [5.32, 1.88, 10.73], [5.28, 5.69, 10.76], [2.67, 3.77, 10.73], [2.66, 0.01, 10.73], [2.71, 5.67, 10.85], [1.33, 0.09, 12.08], [4.09, 3.67, 11.97], [1.44, 3.69, 12.19], [4.0, 0.1, 12.08], [5.32, 5.67, 13.26], [2.65, 5.67, 13.41], [2.66, 1.89, 13.41], [5.32, 7.56, 13.41], [5.33, 3.78, 13.41], [5.33, 1.89, 13.56], [3.92, 3.89, 14.67], [1.39, 7.45, 14.67], [4.06, 7.45, 14.82], [1.25, 3.89, 14.82], [2.66, 1.89, 15.93], [5.33, 1.89, 16.08], [5.32, 5.67, 16.08], [2.66, 3.78, 16.08], [2.65, 7.56, 16.08], [2.65, 5.67, 16.23], [1.26, 0.11, 17.34], [4.07, 3.67, 17.34], [1.4, 3.67, 17.49], [3.93, 0.11, 17.49], [5.32, 5.67, 18.61], [2.65, 5.67, 18.76], [2.66, 1.89, 18.76], [5.32, 7.56, 18.76], [5.33, 3.78, 18.76], [5.33, 1.89, 18.91], [3.98, 3.88, 20.09], [1.4, 7.44, 20.0], [4.07, 7.46, 20.2], [1.31, 3.9, 20.1], [2.65, 1.89, 21.26], [5.3, 1.9, 21.43], [-0.0, 5.66, 21.4], [2.63, 3.77, 21.45], [2.65, 0.01, 21.45], [2.68, 5.67, 21.6], [1.19, 0.1, 22.62], [3.9, 3.63, 22.88], [1.25, 3.68, 22.7], [3.84, 0.16, 22.96], [5.2, 5.67, 23.88], [2.69, 5.66, 24.14], [2.63, 1.9, 24.3], [0.01, 0.01, 24.02], [0.01, 3.78, 24.04], [5.33, 1.89, 24.3], [1.4, 7.43, 25.21], [1.39, 3.93, 25.24], [5.12, 1.89, 37.84], [1.03, 3.78, 37.77], [3.85, 3.78, 37.77], [2.44, 3.77, 36.0], [3.78, 1.89, 36.01], [1.12, 1.88, 36.01], [5.12, 1.88, 34.15], [1.1, 3.78, 34.13], [3.79, 3.77, 34.13], [2.45, 3.78, 32.28], [3.78, 1.89, 32.28], [1.13, 1.88, 32.28], [5.13, 1.89, 30.4], [1.11, 3.77, 30.41], [3.79, 3.77, 30.43], [2.45, 3.77, 28.5], [3.8, 1.89, 28.54], [1.1, 1.88, 28.53], [5.05, 1.88, 26.62], [0.96, 3.79, 26.89], [3.84, 3.78, 26.72], [5.11, 5.67, 37.84], [1.04, 0.0, 37.77], [3.86, -0.0, 37.77], [2.45, -0.01, 36.0], [3.77, 5.67, 36.01], [1.11, 5.66, 36.01], [5.11, 5.66, 34.15], [1.11, -0.0, 34.13], [3.8, -0.01, 34.13], [2.46, -0.0, 32.28], [3.77, 5.67, 32.28], [1.12, 5.66, 32.28], [5.12, 5.67, 30.43], [1.12, 0.0, 30.41], [3.8, 0.01, 30.43], [2.46, 0.01, 28.5], [3.73, 5.67, 28.64], [1.11, 5.67, 28.59], [4.98, 5.67, 26.83], [0.96, 7.54, 26.87], [3.84, 7.55, 26.74]], "largest_force_eV_per_A": 0.033}, "notes_on_the_results": {"warnings": ["LaAlO₃'s bare levels, and so the dipole, are those of its partly filled plane, and may be far from a real surface's. So may the line-up, where the crystals hardly bond."]}, "run_times": ["structure search with the learned potential PET-MAD and D3 (112 atoms): 363 s on 16 vCPUs (AMD EPYC).", "r²SCAN+rVV10 potentials and edges of a bulk crystal in our DFT code (10 atoms): 9 s on 16 vCPUs (Intel Xeon).", "HSE06 band edges of a bulk crystal in our DFT code (10 atoms): 6 s on 16 vCPUs (AMD EPYC).", "r²SCAN+rVV10 relaxation of a slab in our DFT code, 7 runs (42 to 112 atoms): 41 to 355 s each on 16 vCPUs (AMD EPYC).", "r²SCAN+rVV10 single point of a slab in our DFT code, 7 runs (42 to 112 atoms): 19 to 248 s each on 16 vCPUs (AMD EPYC, Intel Xeon)."]}